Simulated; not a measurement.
{"property": "energy of slip along a plane", "host": "Ga2O3", "host_structure": "corundum-type", "slip": "slip by 1/3[2 -1 -1 0] on (0 1 -1 2)", "series": ["The slip by 1/3[2 -1 -1 0] on (0 1 -1 2) in corundum-type crystals", "Slip in corundum-type Ga2O3"], "definition": "It's the generalised stacking-fault energy: the excess over the perfect crystal, for each unit of area, as the crystal above a plane slips on that below. Its highest value is the unstable fault energy, and isn't a dislocation's Peierls barrier. On the straight path the atoms and the cell relax only along the normal. Its second half mirrors its first. On the free path they also relax sideways, at right angles to the vector. No atom relaxes along the vector, and the plane keeps its smallest cell, so a lower route may exist. This slip was chosen for its wide gap and short vector, and needn't be one that the crystal uses. Where the plane has unlike gaps between its layers of atoms, the curve is for one of them, which the structure shows.", "method": "r²SCAN, with plane waves and PAW, in a leaning periodic cell of 60 atoms with no vacuum, and one slip plane in its 22 Å. The learned potential PET-MAD mapped 187 shifts, up to 1.7 Å to either side of the straight path, in each of 3 gaps between atomic planes, and chose the gap. Its lowest route gave the free path's starts. The plane waves faded out smoothly about a cutoff of 540 eV, with Gaussian smearing of 0.05 eV, and energies are taken to zero width. It was relaxed on 6×5×1 k-points, and its energy is on 9×9×1. The DFT code's search for lower electronic states ran on each final structure, and included magnetic ones. HSE06, PBEsol and LDA repeated the highest points as single points on r²SCAN's structures, at 510, 510 and 510 eV. The structures were scaled by 1.002 for PBEsol and 0.992 for LDA, which brings the pure host to that functional's own volume. HSE06 took the coarser mesh, and its energies add r²SCAN's change from that to the finer one. There is no spin–orbit coupling, and no vibration or temperature. Neighbours are listed out to 2.35 Å, or to 1.22 times the nearest one's distance if that is more.", "known_errors": "The energy of slip hasn't been checked against measurements. Cells half as long again moved six curves' tops by 0.3% on average. A search on a wider grid, with about four times the points, found no lower unbroken path for any of 20 curves drawn at random.", "doubts": ["Some of these results are doubtful; see the notes after them."], "geometry_r2SCAN": {"vector_in_the_printed_cells_ang": [-4.986, 0.0, 0.0], "its_length_ang": 4.986, "gap_between_the_atomic_planes_ang": 1.427}, "straight_path": {"highest_energy_mJ_per_m2": {"r2SCAN": 3705, "HSE06": 3479, "PBEsol": 3393, "LDA": 3821}, "agreement": "The methods agree on the sign. They span 428, or 12% of their mean size.", "its_share_of_the_vector": 0.46, "steepest_slope_r2SCAN_GPa": 32.66, "curve_r2SCAN": {"share_of_the_vector": [0.062, 0.125, 0.188, 0.25, 0.312, 0.375, 0.438, 0.46, 0.5], "energy_mJ_per_m2": [338, 1232, 2194, 3062, 3624, 3692, 3704, 3705, 3704], "restoring_stress_GPa": [21.32, 32.66, 28.93, 26.48, 6.09, 0.48, 0.24, 0.14, 0.0], "expansion_along_the_normal_ang": [0.01, 0.07, 0.27, 0.45, 1.15, 2.51, 2.58, 2.64, 2.72], "gap_on_the_mesh_eV": [3.76, 3.31, 2.64, 1.97, 1.69, 2.12, 2.12, 2.14, 2.16], "shortest_distance_across_the_plane_ang": ["O–Ga 1.89", "Ga–O 1.90", "O–Ga 1.98", "Ga–O 2.14", "O–O 3.02", "O–O 4.22", "O–O 4.23", "O–O 4.29", "O–O 4.36"]}, "at_the_highest_point_r2SCAN": {"on_the_coarser_mesh_mJ_per_m2": 3705, "nearest_inequivalent_atoms": [{"element": "O", "height_ang": -4.29, "neighbours_ang": "1 Ga at 1.893, 1 Ga at 1.943, 1 Ga at 2.029, 1 Ga at 2.090", "bader_charge_e": -1.35}, {"element": "Ga", "height_ang": -3.87, "neighbours_ang": "1 O at 1.935, 2 O at 1.942, 1 O at 1.986, 2 O at 2.090", "bader_charge_e": 2.0}, {"element": "O", "height_ang": -3.06, "neighbours_ang": "1 Ga at 1.862, 1 Ga at 1.942, 1 Ga at 2.014, 1 Ga at 2.089", "bader_charge_e": -1.31}, {"element": "Ga", "height_ang": -2.47, "neighbours_ang": "1 O at 1.861, 1 O at 1.932, 1 O at 2.014, 1 O at 2.029, 1 O at 2.081", "bader_charge_e": 1.93}, {"element": "O", "height_ang": -2.09, "neighbours_ang": "1 Ga at 1.933, 1 Ga at 1.986, 1 Ga at 2.081", "bader_charge_e": -1.27}], "cell_ang": [[4.986, 0.0, 0.0], [0.0, 5.326, 0.0], [-2.293, 1.977, 24.441]], "atoms_ang": ["O 3.250 1.203 -0.585", "O 4.229 3.866 -0.585", "Ga 2.493 4.627 -0.246", "Ga 0.000 1.964 -0.246", "O 0.979 0.494 0.523", "O 1.514 3.157 0.523", "Ga 2.493 1.687 1.285", "Ga 0.000 4.350 1.285", "O 3.250 5.112 1.619", "O 4.229 2.449 1.619", "O 0.757 4.195 3.054", "O 1.736 1.532 3.054", "Ga 0.000 2.294 3.387", "Ga 2.493 4.957 3.387", "O 3.472 3.487 4.132", "O 4.007 0.824 4.132", "Ga 0.000 4.679 4.905", "Ga 2.493 2.016 4.904", "O 0.757 2.778 5.285", "O 1.736 5.441 5.285", "O 3.250 1.862 6.633", "O -0.757 4.525 6.633", "Ga 2.493 5.286 7.059", "Ga 0.000 2.623 7.058", "O 0.979 1.153 7.866", "O 1.514 3.816 7.866", "Ga 2.493 2.346 8.452", "Ga 0.000 5.009 8.454", "O 3.250 5.770 8.831", "O -0.757 3.107 8.827", "O 3.449 4.854 13.021", "O -0.557 2.191 13.017", "Ga 2.692 2.953 13.394", "Ga 0.199 5.616 13.396", "O 1.178 4.145 13.981", "O 1.713 1.483 13.982", "Ga 2.692 5.338 14.789", "Ga 0.199 2.675 14.789", "O 3.449 3.437 15.215", "O -0.557 6.100 15.215", "O 0.956 2.520 16.563", "O 1.935 5.183 16.563", "Ga 0.199 5.945 16.943", "Ga 2.692 3.282 16.943", "O -1.314 1.812 17.716", "O -0.780 4.475 17.716", "Ga 0.199 3.005 18.460", "Ga 2.692 5.668 18.461", "O 0.956 6.429 18.794", "O 1.935 3.766 18.794", "O -1.536 5.513 20.228", "O -0.557 2.850 20.228", "Ga 2.692 3.612 20.562", "Ga 0.199 6.275 20.562", "O 1.178 4.804 21.325", "O 1.713 2.141 21.325", "Ga 2.692 5.997 22.094", "Ga 0.199 3.334 22.094", "O -1.536 4.096 22.433", "O -0.557 6.759 22.433"]}}, "free_path": "It leapt 2.6 Å sideways between two points, past a ridge that wasn't calculated, so it gives no barrier.", "perfect_crystal_r2SCAN": {"space_group": "R-3c (167)", "unstrained_cell_to_which_the_indices_refer": {"a_ang": 4.986, "b_ang": 4.986, "c_ang": 13.443, "alpha": 90.0, "beta": 90.0, "gamma": 120.0}, "bulk_modulus_at_fixed_shape_and_sites_GPa": 236, "unstrained_gap_eV": 3.55, "atoms": [{"element": "O", "neighbours_ang": "2 Ga at 1.925, 2 Ga at 2.074", "bader_charge_e": -1.34}, {"element": "Ga", "neighbours_ang": "3 O at 1.925, 3 O at 2.074", "bader_charge_e": 2.01}]}, "notes_on_the_results": {"doubts": ["A relaxation ended before it had converged.", "On the straight path the crystal came apart at 0.38, 0.44, 0.46 and 0.50 of the vector, so the energy there is that of two constrained faces, and no barrier to slip."]}, "run_times": ["r²SCAN relaxation of the perfect crystal, in the DFT code (10 atoms): 29 s on 8 vCPUs (AMD EPYC).", "a search of paths of slip on the learned potential PET-MAD (40 atoms): 313 s on 16 vCPUs (AMD EPYC).", "r²SCAN single points of the perfect crystal, in the DFT code (60 atoms): 94 s on 8 vCPUs (AMD EPYC).", "r²SCAN relaxations and single points along a slip, in the DFT code, 25 runs (60 atoms): 148 to 1,072 s each on 16 vCPUs (AMD EPYC, Intel Xeon).", "HSE06 single points on r²SCAN's structures, in the DFT code (60 atoms): 1,408 s on 16 vCPUs (AMD EPYC).", "PBEsol search for the perfect crystal's volume, in the DFT code (10 atoms): 14 s on 8 vCPUs (AMD EPYC).", "PBEsol single points on r²SCAN's structures, in the DFT code (60 atoms): 439 s on 16 vCPUs (Intel Xeon).", "LDA search for the perfect crystal's volume, in the DFT code (10 atoms): 13 s on 8 vCPUs (AMD EPYC).", "LDA single points on r²SCAN's structures, in the DFT code (60 atoms): 595 s on 16 vCPUs (Intel Xeon)."]}